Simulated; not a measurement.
{"material": "Fm-3m CeO₂(110) on C2/m Zn₂V₂O₇(021)", "family": "junctions of semiconductors and insulators", "design": {"substrate": "Zn2V2O7", "film": "CeO2", "fit": 1}, "method": "One abrupt interface between two stoichiometric slabs in vacuum, at 0 K, with the film strained to the substrate. Indices are on the axes of each space group's standard setting. Each crystal was relaxed beforehand in r²SCAN+rVV10 in VASP. The learned potential PET-MAD ranked its faces and endings, and with D3 chose the arrangement, and but for magnetic metals and some other magnets set the film's thinning and inner displacements and each slab's far face, which DFT holds as they are. r²SCAN+rVV10 in our DFT code (PAW, 480 eV, dipole correction) relaxed up to 6 Å on each side of the interface, and the same atoms of each slab alone, for up to three pairs of endings. The values are those of the pair with the highest work of separation less the cost of its two cuts, which is the potential's less what the bare slabs gain in DFT. Band edges are those of the unstrained bulk crystals in HSE06, plus any spin–orbit shift from r²SCAN in VASP, lined up by the atoms' potentials in each slab's middle, and followed to the interface along any field there.", "check_against_measurements": {"summary": "The valence offsets were compared with published measurements on 103 pairs, whatever face was measured, and the conduction offsets on 40, many of them derived from measured gaps. They were 0.91 and 0.93 eV off (root mean square). Half of the valence offsets were within 0.38 eV, but 19 missed by over 1 eV, and the worst by 3.9 eV. Sorted afterwards, those with a face that is said to be made neutral by a partly filled plane, or with a warning of a field, did no better than predicting no change, and those with a gap of over 6 eV were about 1.2 eV off. The work and the dipole are unchecked. About a fifth of the library was added after this comparison: most of its magnets, ordered alloys and semimetals, every crystal of over 24 atoms, and those with Pr, Nd or a noble gas.", "properties": {"valence offset": {"bar": "missed, with a mean error in a change of 0.92 eV, against a bar of 0.35 and 1.76 for predicting no change", "least_change_taken_as_resolved": "0.95 eV"}, "conduction offset": {"bar": "missed, with a mean error in a change of 0.70 eV, against a bar of 0.35 and 1.42 for predicting no change", "least_change_taken_as_resolved": "0.95 eV"}}}, "warnings": ["Nothing tests how far the two crystals would react in time, or whether this interface could be grown. Other faces, endings or oxygen contents can give very different values."], "caution": "Some of these results are doubtful; see the notes after them.", "substrate": {"formula": "Zn2V2O7", "space_group": "C2/m", "lattice_lengths_A": [6.448, 8.465, 4.968], "face": "(021)", "cells_in_the_ending": 1, "outer_planes_before_relaxing": "O, O at 1.3 Å, ZnVO at 1.7 Å, O₂ at 2.1 Å", "on_the_relaxed_bare_face": "each element's outermost atom lies at a depth of 0.0 Å for O, 1.5 Å for V and 1.8 Å for Zn", "hse06_gap_eV": 3.45, "r2scan_rvv10_gap_without_spin_orbit_coupling_eV": 2.27, "spin_orbit_coupling_included": true, "bare_ionisation_energy_eV": 8.78, "bare_electron_affinity_eV": 5.33}, "film": {"formula": "CeO2", "space_group": "Fm-3m", "lattice_lengths_A": [5.422, 5.422, 5.422], "face": "(110)", "cells_in_the_ending": 1, "outer_planes_before_relaxing": "CeO₂, CeO₂ at 1.9 Å", "on_the_relaxed_bare_face": "each element's outermost atom lies at a depth of 0.0 Å for O and 0.1 Å for Ce", "note": "The lattice lengths are the unstrained crystal's, and the bare levels the strained film's.", "hse06_gap_eV": 3.48, "r2scan_rvv10_gap_without_spin_orbit_coupling_eV": 2.23, "spin_orbit_coupling_included": true, "bare_ionisation_energy_eV": 5.98, "bare_electron_affinity_eV": 2.51}, "fit": "2 cells of CeO₂(110) on 1 of Zn₂V₂O₇(021), with [1-12] along [100], in 41.4 Å² and 126 atoms; the film is strained by +2.6% and −3.1% in the plane and +0.0% along its normal", "values": {"valence_offset_eV": -0.08, "conduction_offset_eV": -0.06, "work_of_separation_J_per_m2": 1.14, "shortest_distance_across_A": 2.0, "interface_dipole_eV": -2.88, "alignment": "between types I and II, as the two conduction edges are nearly level"}, "standard_errors": {}, "definitions": {"valence_offset_eV": "The film's valence edge less the substrate's.", "conduction_offset_eV": "The film's conduction edge less the substrate's.", "work_of_separation_J_per_m2": "The energy to part the interface into two relaxed slabs, with the film still strained.", "shortest_distance_across_A": "The shortest distance between an atom of the substrate and one of the film.", "interface_dipole_eV": "How far joining raises the film's levels against the substrate's, from where a common vacuum level puts them."}, "search": ["the learned potential PET-MAD, with D3's dispersion, relaxed 32 placings, and has a work of separation of 0.80 J/m² for this one", "Zn₂V₂O₇ ends, before relaxing and in one cell of its face, in O, O at 1.3 Å, ZnVO at 1.7 Å, O₂ at 2.1 Å", "CeO₂ ends, before relaxing and in one cell of its face, in CeO₂, CeO₂ at 1.9 Å"], "other_endings": [], "bonding": "shortest distance across 2.00 Å (O–Zn, the film's atom first); contacts within 1.17 times their covalent radii and 0.7 Å of both atoms' shortest: O–Zn 4.8 per nm² at 2.00–2.01 Å, Ce–O 9.7 per nm² at 2.51–3.02 Å, Ce–V 2.4 per nm² at 3.54 Å", "structure": {"cell_A": [[6.448, 0.0, 0.0], [-2.021, 6.414, 0.0], [0.0, 0.0, 51.2]], "symbols": "O O Zn V O O O V Zn O O O O Zn V O O O V Zn O O O O Zn V O O O V Zn O O O O Zn V O O O V Zn O O O O Zn V O O O V Zn O O O O Zn V O O O V Zn O O Ce O O Ce O O Ce O O Ce O O Ce O O Ce O O Ce O O Ce O O Ce O O Ce O O Ce O O Ce O O Ce O O Ce O O Ce O O Ce O O Ce O O Ce O O Ce O O Ce O O", "substrate_atoms": 66, "positions_from_the_learned_potential_A": [[3.03, 5.71, 6.71], [0.9, 4.73, 8.1], [1.15, 2.75, 8.52], [2.86, 5.23, 8.19], [1.68, 0.93, 8.15], [4.65, 5.16, 8.75], [2.96, 3.38, 8.47], [-0.27, 5.83, 8.85], [4.2, 2.13, 9.07], [4.43, 0.21, 9.22], [-0.4, 2.64, 9.67], [0.05, 5.94, 10.55], [3.97, 2.12, 11.13], [3.96, 0.01, 11.23], [-0.27, 2.53, 11.42], [3.25, 4.93, 11.61], [1.44, 2.94, 11.6], [-0.31, 0.97, 11.99], [3.08, 3.3, 12.06], [-1.15, 5.78, 12.13], [-0.96, 3.75, 12.46], [2.84, 0.04, 12.92], [3.22, 3.06, 13.73], [-1.35, 5.76, 14.21], [5.25, 3.71, 14.52], [0.94, 6.2, 14.6], [-0.0, 2.15, 14.77], [4.64, 0.15, 14.92], [0.82, 4.57, 15.06], [-0.13, 0.52, 15.24], [2.02, 3.01, 15.32], [2.17, 0.96, 15.63], [4.04, 3.66, 16.1], [-0.0, 0.26, 16.91], [1.87, 2.96, 17.39], [2.02, 0.92, 17.7], [4.17, 3.41, 17.78], [1.2, 5.77, 17.95], [-0.6, 3.77, 18.1], [4.04, 1.78, 18.24], [1.08, 4.14, 18.42], [5.25, 0.22, 18.5], [3.38, 4.58, 18.81], [0.82, 0.87, 19.28], [1.2, 3.89, 20.09], [4.95, 0.13, 20.57], [3.19, 4.51, 20.81], [0.98, 0.61, 20.94], [4.44, 2.91, 20.94], [2.6, 1.01, 21.45], [-1.24, 5.4, 21.37], [4.32, 1.37, 21.58], [-0.11, 3.78, 21.55], [0.07, 1.75, 21.89], [2.33, 4.17, 22.54], [4.43, 1.32, 23.36], [-0.47, 3.71, 23.59], [-0.17, 1.8, 23.95], [2.3, 4.4, 24.19], [1.02, 0.42, 24.39], [3.78, 5.02, 24.76], [2.03, 2.86, 24.97], [-0.78, 5.03, 24.69], [2.82, 1.16, 24.39], [1.11, 5.59, 24.57], [-0.61, 4.52, 26.2], [4.88, 2.78, 44.38], [0.54, 3.58, 44.49], [2.79, 1.96, 44.49], [3.87, 5.99, 42.74], [3.84, 3.6, 42.63], [-0.53, 1.97, 42.63], [4.88, 2.78, 40.68], [0.6, 3.58, 40.72], [-1.51, 5.18, 40.72], [1.66, 2.78, 38.81], [3.82, 3.59, 38.81], [-0.51, 1.97, 38.81], [4.88, 2.78, 36.9], [4.84, 0.38, 36.9], [-1.52, 5.18, 36.9], [3.87, 5.99, 34.98], [3.82, 3.59, 34.98], [-0.51, 1.97, 34.98], [4.88, 2.78, 33.06], [0.6, 3.59, 33.06], [2.71, 1.97, 33.06], [3.88, 5.99, 31.18], [3.83, 3.6, 31.17], [-0.5, 1.98, 31.18], [4.85, 2.76, 29.15], [0.58, 3.58, 29.23], [-1.52, 5.19, 29.23], [3.89, 6.0, 27.46], [3.68, 3.5, 27.49], [-0.53, 1.82, 27.31], [0.65, 5.99, 44.38], [4.77, 0.38, 44.49], [-1.45, 5.17, 44.49], [1.66, 2.78, 42.74], [1.63, 0.39, 42.63], [1.68, 5.17, 42.63], [0.65, 5.99, 40.68], [4.83, 0.38, 40.72], [2.72, 1.98, 40.72], [3.87, 5.99, 38.81], [1.61, 0.38, 38.81], [1.7, 5.18, 38.81], [0.65, 5.99, 36.9], [0.6, 3.59, 36.9], [2.71, 1.97, 36.9], [1.66, 2.78, 34.98], [1.61, 0.38, 34.98], [1.7, 5.18, 34.98], [0.65, 5.99, 33.06], [4.84, 0.38, 33.06], [-1.52, 5.18, 33.06], [1.65, 2.78, 31.18], [1.6, 0.36, 31.18], [1.71, 5.18, 31.16], [0.67, 6.01, 29.16], [4.87, 0.41, 29.29], [2.7, 1.96, 29.35], [1.63, 2.77, 27.48], [1.66, 0.54, 27.45], [1.85, 5.23, 27.43]], "relaxed_positions_A": [[3.03, 5.71, 6.71], [0.9, 4.73, 8.1], [1.15, 2.75, 8.52], [2.86, 5.23, 8.19], [1.68, 0.93, 8.15], [4.65, 5.16, 8.75], [2.96, 3.38, 8.47], [-0.27, 5.83, 8.85], [4.2, 2.13, 9.07], [4.43, 0.21, 9.22], [-0.4, 2.64, 9.67], [0.05, 5.94, 10.55], [3.97, 2.12, 11.13], [3.96, 0.01, 11.23], [-0.27, 2.53, 11.42], [3.25, 4.93, 11.61], [1.44, 2.94, 11.6], [-0.31, 0.97, 11.99], [3.08, 3.3, 12.06], [-1.15, 5.78, 12.13], [-0.96, 3.75, 12.46], [2.84, 0.04, 12.92], [3.22, 3.06, 13.73], [-1.35, 5.76, 14.21], [5.25, 3.71, 14.52], [0.94, 6.2, 14.6], [-0.0, 2.15, 14.77], [4.64, 0.15, 14.92], [0.82, 4.57, 15.06], [-0.13, 0.52, 15.24], [2.02, 3.01, 15.32], [2.17, 0.96, 15.63], [4.04, 3.66, 16.1], [-0.0, 0.26, 16.91], [1.87, 2.96, 17.39], [2.02, 0.92, 17.7], [4.17, 3.41, 17.78], [1.2, 5.77, 17.95], [-0.6, 3.77, 18.1], [4.04, 1.78, 18.24], [1.08, 4.14, 18.42], [5.25, 0.22, 18.5], [3.38, 4.58, 18.81], [0.82, 0.87, 19.28], [1.2, 3.89, 20.09], [5.15, 0.08, 20.58], [3.36, 4.47, 20.83], [1.02, 0.56, 20.94], [4.63, 2.91, 20.96], [2.7, 1.01, 21.14], [-1.08, 5.35, 21.44], [4.36, 1.33, 21.5], [0.06, 3.69, 21.69], [0.25, 1.66, 22.03], [2.35, 4.07, 22.46], [4.41, 1.17, 23.19], [-0.23, 3.63, 23.71], [-0.17, 1.57, 24.13], [2.52, 4.26, 24.12], [1.38, 0.34, 24.49], [4.01, 4.98, 24.54], [2.33, 2.81, 25.03], [-0.58, 4.99, 24.75], [3.31, 1.06, 24.87], [1.39, 5.39, 24.76], [-0.53, 4.55, 26.34], [4.67, 3.3, 44.35], [0.32, 4.11, 44.46], [2.57, 2.48, 44.46], [3.66, 6.51, 42.7], [3.63, 4.12, 42.6], [-0.74, 2.49, 42.59], [4.67, 3.31, 40.64], [0.38, 4.1, 40.68], [-1.73, 5.71, 40.68], [1.44, 3.3, 38.78], [3.61, 4.11, 38.78], [-0.72, 2.5, 38.78], [4.67, 3.3, 36.86], [4.62, 0.9, 36.86], [-1.73, 5.7, 36.86], [3.66, 6.51, 34.94], [3.61, 4.11, 34.94], [-0.72, 2.5, 34.94], [4.67, 3.3, 33.03], [0.39, 4.11, 33.03], [2.5, 2.5, 33.03], [3.67, 6.53, 31.09], [3.61, 4.13, 31.13], [-0.73, 2.5, 31.16], [4.65, 3.32, 29.26], [0.36, 3.97, 29.15], [-1.69, 5.66, 29.21], [3.73, 6.33, 27.23], [3.59, 3.97, 27.39], [-1.35, 1.29, 25.73], [0.43, 6.51, 44.35], [4.56, 0.9, 44.46], [-1.66, 5.69, 44.46], [1.44, 3.3, 42.7], [1.41, 0.92, 42.6], [1.47, 5.69, 42.59], [0.43, 6.51, 40.64], [4.62, 0.9, 40.68], [2.51, 2.5, 40.68], [3.66, 6.51, 38.78], [1.4, 0.9, 38.78], [1.49, 5.7, 38.78], [0.43, 6.51, 36.86], [0.39, 4.11, 36.86], [2.5, 2.5, 36.86], [1.44, 3.3, 34.94], [1.4, 0.9, 34.94], [1.49, 5.7, 34.94], [0.43, 6.51, 33.03], [4.62, 0.9, 33.03], [-1.73, 5.7, 33.03], [1.44, 3.3, 31.13], [1.39, 0.91, 31.12], [1.5, 5.73, 31.03], [0.45, 6.56, 29.13], [4.78, 1.03, 29.07], [2.55, 2.49, 29.29], [1.56, 3.38, 27.35], [1.16, 1.2, 27.46], [1.63, 5.66, 27.51]], "largest_force_eV_per_A": 0.105}, "notes_on_the_results": {"warnings": ["The joined cell has rearranged, moving an atom of O in CeO₂ by 2.1 Å, and another search could end elsewhere.", "The crystals have begun to react or mix, and the values include that. These atoms have lost at least half of their shortest bonds to their own crystal, and are bonded to the other: 1 O of CeO₂ (from Ce to Zn).", "Relaxation hadn't settled in the joined cell (0.10 eV/Å)."]}, "run_times": ["structure search with the learned potential PET-MAD and D3 (126 atoms): 245 s on 16 vCPUs (Intel Xeon).", "r²SCAN+rVV10 potentials and edges of a bulk crystal in our DFT code (11 atoms): 6 s on 16 vCPUs (AMD EPYC).", "HSE06 band edges of a bulk crystal in our DFT code (11 atoms): 8 s on 16 vCPUs (AMD EPYC).", "r²SCAN+rVV10 potentials and edges of a bulk crystal in our DFT code (3 atoms): 14 s on 16 vCPUs (AMD EPYC).", "HSE06 band edges of a bulk crystal in our DFT code (3 atoms): 74 s on 16 vCPUs (AMD EPYC).", "r²SCAN+rVV10 relaxation of a slab in our DFT code, 4 runs (60 to 126 atoms): 1,067 to 6,945 s each on 16 vCPUs (AMD EPYC).", "r²SCAN+rVV10 single point of a slab in our DFT code, 2 runs (60 to 126 atoms): 304 to 1,689 s each on 16 vCPUs (AMD EPYC).", "r²SCAN+rVV10 relaxation of a slab in our DFT code (66 atoms): 62 s on 16 vCPUs (AMD EPYC).", "r²SCAN+rVV10 single point of a slab in our DFT code (66 atoms): 72 s on 16 vCPUs (AMD EPYC)."]}